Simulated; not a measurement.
{"series": "Pairs of N on a site of O with a defect on a site of La in hexagonal La2O3, at the charge -1", "what_changes": "the partner", "about": "These values are gathered from the members' own records, and the series may have further members that aren't given here. A pair of members is compared in the methods that have both. The methods disagree on it if two put it in opposite orders, each by more than any stated margin, and it's otherwise too close to tell if one is within that margin. Signs are counted likewise. A percentage is null where the mean size is within the margin. Agreement between methods doesn't show that they're right.", "quantities": [{"quantity": "the relaxation volume with the Fermi level tied to the valence band's edge, in Å³", "methods_and_checks": ["Plane-wave PAW DFT, from supercells' stresses, with each method on its own lattice. Against measurements, and as a share of their mean size, HSE06 missed the volumes of 12 dopants in Si, Ge, GaAs and diamond by 20% on average, the pressure shifts of 16 levels in Si, Ge, GaAs and InP by 19%, and the traceless dipoles of 6 defects in Si and diamond by 26%, with every clear sign right. Most of those levels' shifts are largely the band's own. No other host was checked, and so no oxide or nitride."], "members": [{"member": "Al on a site of La", "DD-r²SCAN": -2.3}, {"member": "Hf on a site of La", "DD-r²SCAN": -2.4}]}]}